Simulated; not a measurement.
{"film": "amorphous In–Ga oxide (In:Ga = 1:5)", "defect": "one H in an oxygen vacancy", "series": "Single H atoms in oxygen vacancies in amorphous In–Ga oxide (In:Ga = 1:5), from site to site", "method": "Plane-wave PAW DFT in our DFT code, at the one k-point (¼, ¼, ¼) and at the film's own fixed lattice. r²SCAN found the structures, with the middle of a smooth cutoff at 330 eV in the searches and then at 540 eV. HSE06, DD-PBE0 and HISS are single points at those structures, at 510 eV. DD-PBE0 has 1/ε∞ = 0.298 of exact exchange, by the film's calculated ε∞, and HISS is a double range-separated hybrid. An even number of electrons was relaxed without spin, and then tested for a lower magnetic state in r²SCAN, but in the hybrids only at saddles with a narrow gap. \"HSE06, relaxed\" is no single point, but has each structure converged again in HSE06. At each charge DFT relaxed starting structures about the site, and for a full shell that stayed there a learned potential proposed more. The lowest form at the site was taken, which needn't be the lowest in the cell. Where hops were searched, it then settled, step by step, into any lower minimum that it reaches with its electrons kept, either over less than 0.2 eV or, if that minimum is no hop away, by a way no higher than its lowest hop. Values are for the settled form unless they say otherwise. Only forms with the H on metal were searched, and a hydroxyl beside trapped electrons may lie lower. Further electrons count as the defect's if a metal within 4.2 Å of the H has a good share of them, so their trap may be a new bond beside it. Some starts at −1 moved metals or an O by 1 to 3 Å to make room for one, and how fast such a form arises is unknown. The learned potential followed up only the first round of those starts, and only where that gave a new or lower form. A hop moves an O or H by over 1.5 Å to another site, or changes what an H is bonded to. It keeps any trapped electrons at every minimum and saddle on its way, and in r²SCAN has a barrier back of at least 0.15 eV. Its barrier is r²SCAN's highest saddle over the start, with no zero-point energy or correction for images. Where it has several, those within 0.1 eV of that one were tested too, and some lower ones, as where its prefactor is large. Its rate adds the waiting time over any of them that lengthens the wait by a quarter or more in some method. An untested one may still be the slowest. A rate is along that one way, and counts no time in any minimum but the start. A hop's end may fall further. A single hop may be undone, so these aren't the activation energies of diffusion. Climbing-image nudged elastic bands (NEBs) ran towards the likeliest neighbouring minima. A saddle was sought at each hump, and any that converged was relaxed down both sides, until saddles, or NEBs with no hump, joined the two ends, or a few rounds had run. The lowest hops found are given, with each sort of end in turn. Rates are from harmonic transition-state theory with quantum modes and no thermal expansion, times Skodje and Truhlar's tunnelling factor for a parabolic barrier. A prefactor is one saddle's rate divided by exp(−barrier/kT), so it includes the zero-point energy, which the barrier leaves out. Every method's rate has r²SCAN's prefactor, in which any other mode within 15 cm⁻¹ of zero counts as 15. The modes are the whole cell's, at the lower cutoff. Structures and charges are r²SCAN's. In, Ga and Zn count as bonded to O within 2.65, 2.35 and 2.5 Å, and to H within 2.45, 2.2 and 2.25. A bond to O is broken or made if it passes that by 0.15 Å on both sides. Coordinates are in Å from the O, the vacant site, the H or the middle of two H.", "film's_making": "The film is modelled by 8 cubic, periodic and stoichiometric cells of 180 atoms, with no surface and no hydrogen of their own. A learned potential cooled each from a melt, at 10 K/ps from 1,900 to 700 K, at no pressure. r²SCAN relaxed the cells to zero pressure, though a cube keeps a shear stress of about 1 GPa, and aged them: it put a vacancy (neutral, and +2) or a proton at each O, or a hydride beside each metal atom, relaxed, undid that and relaxed again, and kept any form that was over 0.04 eV lower with no O–O or metal–metal bond. A wider search can still find lower ones. A sputtered or ALD film isn't made so, and its structure may differ.", "known_errors": "At 34 sites r²SCAN's search was repeated with twice the effort and another seed. Of their 50 lowest barriers, 37 stayed within 0.05 eV. The rest moved by a median of 24%, and three several-fold, mostly as the defect began in another form. At the full cutoff and with opposite finite differences, 12 hops' r²SCAN prefactors moved by 0.08 of a decade (root mean square; 20%), but the harmonic approximation itself wasn't tested. Converged again in cells eight times as large, in r²SCAN at the lower cutoff, 61 barriers moved by 0.10 eV (root mean square; 12% of their mean), and most where the defect rearranges the film widely. Nine more had saddles whose filled level lay over r²SCAN's conduction edge or within 0.3 eV of it, and at least four of those ionised. Even with their electrons kept at the defect, the nine fell by 25% on average (17% in HSE06 at those structures), and two by over 75%. At the same structures, 31 r²SCAN barriers differed in VASP by 0.05 eV (root mean square; 6%). Against the RPA at the same structures, 36 barriers of defects with H were on average 12% lower in r²SCAN, and 7 to 8% in HSE06 and DD-PBE0, while HISS's scattered by 12%. For 24 of bare vacancies, the root mean square difference was 5% in HSE06 and DD-PBE0, 10% in r²SCAN and 14% in HISS.", "lab_check": "We found no measured barrier or rate that is known to be this defect's, so these values are unchecked. Models of films' anneals and transistors' drift that were built on like calculations have missed their tests against measurements.", "cell": {"atoms": "In12 Ga60 O108", "side_Å": 13.06, "film's_density_g/cm³": 5.5}, "site": "cell 4, site 73 (Ga3), an O that was chosen at random, apart from its cell's others", "charges": [{"charge": "+1", "start": {"vacant_O_site_in_the_perfect_film": {"its_metals_(and_how_many_O_each_has)": "Ga at 1.85 Å (4 O), Ga at 1.85 Å (4 O), Ga at 1.89 Å (5 O)", "Bader_charge_e": -1.31, "electron's_potential_energy_over_the_mean_at_O_eV": -0.51}, "hydrogen_is": "H on metal", "hydrogen": [{"nearest_O_Å": 2.2, "its_metals": "Ga at 1.59 Å (3 O), Ga at 1.96 Å (4 O)", "Bader_charge_e": -0.47}]}, "search": "36 relaxations at neighbouring places, 23 NEBs and 28 saddles", "ionising": "It can give electrons to the conduction band, as it becomes a hydroxyl. In r²SCAN the lowest such way found has its top 2.10 eV over the start. That is only an upper bound, and has no rate, since the band lies well over its true edge at this k-point.", "hops": [{"hop": "from H on metal to a hydroxyl", "saddles_on_the_way": 1, "H_moves_Å": [2.03], "film's_change": {"furthest_move": "O by 0.54 Å", "move_over_0.5_Å": "1 O", "bonds_broken": "1 Ga–O"}, "saddle": {"its_unstable_mode_moves_most": "H", "hydrogen": [{"nearest_O_Å": 1.288, "next_O_Å": 2.57, "between_those_O_Å": 3.52, "nearest_O's_metals": "Ga at 1.96 Å (4 O), Ga at 1.96 Å (4 O), Ga at 2.18 Å (6 O)", "Bader_charge_e": 0.12}], "atoms_within_3.5_Å_of_the_moving_H_xyz": "H 0.00 0.00 0.00; O -0.36 -0.23 1.21; Ga 0.79 0.62 -1.46; Ga -0.06 -2.01 0.45; O -0.76 1.89 -1.57; O 2.30 1.19 -0.30; Ga -1.93 0.65 1.98; Ga 0.90 0.57 2.80; O 0.22 -2.78 -1.23; O 1.03 2.25 1.90; O 1.33 -2.63 1.44", "imaginary_wavenumber_cm⁻¹": 1200}, "end": {"hydrogen_is": "a hydroxyl", "hydrogen": [{"nearest_O_Å": 0.987, "next_O_Å": 1.83, "between_those_O_Å": 2.81, "nearest_O's_metals": "Ga at 1.95 Å (4 O), Ga at 1.97 Å (4 O)", "Bader_charge_e": 0.61}], "trapped_electrons": {"of_the_highest_filled_level": "Ga with 3 O has 25% (and gains 0.88 e), Ga with 4 O has 11% (and gains 0.31 e)", "closest_of_those_metals": "Ga–Ga at 2.59 Å, against 3.14 in the perfect film"}}, "end_over_the_start_eV": {"r²SCAN": 0.65, "HSE06": 0.63, "DD-PBE0": 0.69, "HISS": 0.8, "HSE06, relaxed": 0.63}, "barrier_eV": {"r²SCAN": 1.39, "HSE06": 1.48, "DD-PBE0": 1.56, "HISS": 1.75, "HSE06, relaxed": 1.48}, "barrier's_range_across_methods": {"eV": 0.37, "percent_of_their_mean": 24}, "zero-point_change_eV": -0.09, "rates": {"100 °C": {"prefactor_THz": 370.0, "log10_of_the_rate_per_second": {"r²SCAN": -4.2, "HSE06": -5.4, "DD-PBE0": -6.5, "HISS": -9.1, "HSE06, relaxed": -5.5}, "range_in_decades": 5.0, "H's_rate_over_D's": 3.7}, "250 °C": {"prefactor_THz": 120.0, "log10_of_the_rate_per_second": {"r²SCAN": 0.7, "HSE06": -0.2, "DD-PBE0": -1.0, "HISS": -2.8, "HSE06, relaxed": -0.2}, "range_in_decades": 3.5, "H's_rate_over_D's": 2.2}, "400 °C": {"prefactor_THz": 74.0, "log10_of_the_rate_per_second": {"r²SCAN": 3.5, "HSE06": 2.8, "DD-PBE0": 2.2, "HISS": 0.7, "HSE06, relaxed": 2.8}, "range_in_decades": 2.8, "H's_rate_over_D's": 1.8}}}, {"hop": "from H on metal to a hydroxyl", "saddles_on_the_way": 2, "H_moves_Å": [2.75], "film's_change": {"furthest_move": "Ga by 0.75 Å", "move_over_0.5_Å": "1 Ga", "bonds_broken": "3 Ga–O", "bonds_made": "1 Ga–O"}, "saddle": {"its_unstable_mode_moves_most": "H", "hydrogen": [{"nearest_O_Å": 1.339, "next_O_Å": 2.6, "between_those_O_Å": 3.15, "nearest_O's_metals": "Ga at 1.81 Å (4 O), Ga at 1.86 Å (4 O)", "its_metals": "Ga at 1.70 Å (3 O)", "Bader_charge_e": 0.1}], "atoms_within_3.5_Å_of_the_moving_H_xyz": "H 0.00 0.00 0.00; O 0.96 0.63 0.69; Ga -0.94 0.20 -1.40; O -1.74 -0.48 1.87; Ga 2.68 0.14 0.42; O 0.39 0.67 -2.63; Ga -1.42 -2.12 1.03; Ga 0.77 2.42 1.15; O -2.26 1.55 -1.05; O -0.26 3.06 -0.21; Ga -0.49 0.24 3.18; O -0.34 2.02 2.50; O -1.24 -3.09 -0.59; O 0.00 -2.80 1.97; O -1.81 -0.70 -2.84; O 3.16 0.50 -1.29", "imaginary_wavenumber_cm⁻¹": 1118}, "end": {"hydrogen_is": "a hydroxyl", "hydrogen": [{"nearest_O_Å": 0.971, "next_O_Å": 2.24, "between_those_O_Å": 3.11, "nearest_O's_metals": "Ga at 1.88 Å (4 O), Ga at 1.97 Å (4 O)", "Bader_charge_e": 0.6}], "trapped_electrons": {"of_the_highest_filled_level": "Ga with 3 O has 25% (and gains 0.87 e), Ga with 4 O has 13% (and gains 0.35 e)", "closest_of_those_metals": "Ga–Ga at 2.79 Å, against 3.30 in the perfect film"}}, "end_over_the_start_eV": {"r²SCAN": 0.8, "HSE06": 0.81, "DD-PBE0": 0.86, "HISS": 1.02, "HSE06, relaxed": 0.82}, "barrier_eV": {"r²SCAN": 1.48, "HSE06": 1.54, "DD-PBE0": 1.6, "HISS": 1.71, "HSE06, relaxed": 1.56}, "barrier's_range_across_methods": {"eV": 0.23, "percent_of_their_mean": 14}, "zero-point_change_eV": -0.06, "rates": {"100 °C": {"prefactor_THz": 75.0, "log10_of_the_rate_per_second": {"r²SCAN": -6.1, "HSE06": -7.0, "DD-PBE0": -7.7, "HISS": -9.2, "HSE06, relaxed": -7.1}, "range_in_decades": 3.0, "H's_rate_over_D's": 3.3}, "250 °C": {"prefactor_THz": 32.0, "log10_of_the_rate_per_second": {"r²SCAN": -0.8, "HSE06": -1.4, "DD-PBE0": -1.9, "HISS": -2.9, "HSE06, relaxed": -1.5}, "range_in_decades": 2.2, "H's_rate_over_D's": 2.1}, "400 °C": {"prefactor_THz": 23.0, "log10_of_the_rate_per_second": {"r²SCAN": 2.3, "HSE06": 1.8, "DD-PBE0": 1.4, "HISS": 0.6, "HSE06, relaxed": 1.7}, "range_in_decades": 1.7, "H's_rate_over_D's": 1.8}}}, {"hop": "H moves among the metals", "saddles_on_the_way": 1, "H_moves_Å": [2.93], "film's_change": {"furthest_move": "Ga by 0.80 Å", "move_over_0.5_Å": "2 Ga", "bonds_broken": "1 Ga–O", "bonds_made": "1 Ga–O"}, "saddle": {"its_unstable_mode_moves_most": "H", "hydrogen": [{"nearest_O_Å": 2.346, "its_metals": "Ga at 1.69 Å (4 O)", "Bader_charge_e": -0.49}], "atoms_within_3.5_Å_of_the_moving_H_xyz": "H 0.00 0.00 0.00; Ga -1.40 -0.93 0.09; Ga -0.46 1.23 1.78; O -2.04 0.80 0.83; O 0.72 2.16 -0.63; O -0.34 -2.15 1.06; In 1.71 -1.97 0.59; O -1.32 -1.71 -1.68; O 2.82 -0.27 -0.04; Ga 2.40 1.39 -0.66; O 1.31 1.18 2.38; Ga -0.57 2.39 -1.98; O -0.77 -0.21 3.12; O 1.42 -2.71 -1.41", "imaginary_wavenumber_cm⁻¹": 170}, "end": {"hydrogen_is": "H on metal", "hydrogen": [{"nearest_O_Å": 2.428, "its_metals": "Ga at 1.63 Å (4 O)", "Bader_charge_e": -0.48}]}, "end_over_the_start_eV": {"r²SCAN": 1.44, "HSE06": 1.45, "DD-PBE0": 1.46, "HISS": 1.5, "HSE06, relaxed": 1.45}, "barrier_eV": {"r²SCAN": 1.62, "HSE06": 1.67, "DD-PBE0": 1.71, "HISS": 1.84, "HSE06, relaxed": 1.68}, "barrier's_range_across_methods": {"eV": 0.22, "percent_of_their_mean": 13}, "zero-point_change_eV": -0.04, "rates": {"100 °C": {"prefactor_THz": 2.8, "log10_of_the_rate_per_second": {"r²SCAN": -9.4, "HSE06": -10.1, "DD-PBE0": -10.6, "HISS": -12.4, "HSE06, relaxed": -10.2}, "range_in_decades": 3.0, "H's_rate_over_D's": 1.3}, "250 °C": {"prefactor_THz": 2.1, "log10_of_the_rate_per_second": {"r²SCAN": -3.3, "HSE06": -3.8, "DD-PBE0": -4.1, "HISS": -5.4, "HSE06, relaxed": -3.8}, "range_in_decades": 2.1, "H's_rate_over_D's": 1.2}, "400 °C": {"prefactor_THz": 1.9, "log10_of_the_rate_per_second": {"r²SCAN": 0.2, "HSE06": -0.2, "DD-PBE0": -0.5, "HISS": -1.5, "HSE06, relaxed": -0.3}, "range_in_decades": 1.6, "H's_rate_over_D's": 1.2}}}]}], "note_on_the_runs": "A run of rough relaxations has up to four, with the time of all and the steps of the longest.", "run_times": ["rough r²SCAN relaxations of a search, in our DFT code, 9 runs (180 atoms): 1,054 to 1,525 s each on 4 vCPUs (Intel Xeon).", "rough r²SCAN bands, with their saddles and descents, in our DFT code, 23 runs (180 atoms): 729 to 2,792 s each on 4 vCPUs (AMD EPYC, Intel Xeon).", "r²SCAN saddle search and single point, in our DFT code, 4 runs (180 atoms): 432 to 1,757 s each on 8 vCPUs (Intel Xeon).", "single points in HSE06, DD-PBE0, HISS, with the search for lower states, in our DFT code, 6 runs (180 atoms): 45 to 78 s each on one H100.", "HSE06 saddle search and single point, in our DFT code, 3 runs (180 atoms): 34 to 47 s each on one H100.", "r²SCAN relaxation and single point, in our DFT code, 3 runs (180 atoms): 309 to 355 s each on 8 vCPUs (Intel Xeon).", "HSE06 relaxation and single point, in our DFT code, 3 runs (180 atoms): 26 to 32 s each on one H100.", "the whole cell's rough r²SCAN force constants, by finite differences, in our DFT code, 4 runs (180 atoms): 200 to 215 s each on one H100."]}